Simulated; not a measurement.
{"formula": "Y2NbB6", "space_group": "P6/mmm", "property": "orbital make-up of the electronic states", "method": {"name": "r²SCAN, with Löwdin's projections of the states", "program": "our DFT code", "known_error": "In our tests on 61 crystals, our DFT code and VASP agreed within 0.05 eV on a centre and 1 point on a share nine times in ten, but another choice of orbitals often changes a share by 10 to 60% of itself, and typically moves a centre by 0.1 eV, or by 0.3 for an early metal's d and 0.7 for a metal's p."}, "notes": ["Our DFT code projects the states on free atoms' orbitals, made orthogonal by Löwdin's method, and our own script averages over energy, so counts and shares are approximate.", "A shell's centre is the mean energy of the middle 80% of its filled states, over all its element's atoms, and its marks are the means around their 10% and 90% points. Its count includes its share of the bonds, so a formally empty shell has one too.", "Energies are from the Fermi level, and states are counted down to −17 eV. A shell may have gaps between its marks, so its centre is a mean and needn't be a level. Weight in a distant band can pull a mark far out, and the centre too.", "Densities of states are of both spins, and are converged to about 5%, except beside narrow peaks and in dips. Those at the Fermi level are averaged over about 0.1 eV, so beside a steep edge they take in its tail.", "The rest of the states lies in shells that aren't named, such as most elements' outer s, or in no orbital, as between the atoms. Most metals' empty p shells aren't projected on, so their neighbours' counts and shares take in part of that weight.", "The d shell of Y is wide enough to take in part of the neighbours' states, so its weight in the filled states and at the Fermi level can be too high."], "structure": {"cell": {"a": 5.585, "c": 3.658}, "sites": [["Y", "2c", "1/3", "2/3", 0], ["Nb", "1a", 0, 0, 0], ["B", "6k", 0.3193, 0, 0.5]], "relaxed_in": "r²SCAN", "starting_structure": "a guess, made by putting other elements into another crystal's structure, and relaxing or resizing it with learned potentials"}, "values": {"filled_shells": {"Y 4d": {"electrons_per_atom": 2.1, "centre_eV": -3.37, "lower_mark_eV": -9.0, "upper_mark_eV": -0.6}, "Nb 4d": {"electrons_per_atom": 3.9, "centre_eV": -2.73, "lower_mark_eV": -7.8, "upper_mark_eV": -0.7}, "B 2p": {"electrons_per_atom": 2.4, "centre_eV": -3.81, "lower_mark_eV": -8.2, "upper_mark_eV": -1.5}}, "states_at_the_fermi_level_per_eV_per_atom": 0.21, "mean_states_per_eV_per_atom_in_ranges_from_the_fermi_level": {"−1.5 to 0 eV": 0.27, "−0.3 to 0 eV": 0.22, "0 to 0.3 eV": 0.17, "0 to 1.5 eV": 0.17}, "shares_at_the_fermi_level_percent": {"Y 4d": 42, "B 2p": 31, "Nb 4d": 23, "the rest": 3}, "states_at_the_fermi_level_per_eV_per_atom_of_its_element": {"Y 4d": 0.39, "Nb 4d": 0.43, "B 2p": 0.098}}, "ground_state": {"method": "r²SCAN", "program": "our DFT code", "energy_above_hull_meV_per_atom": 19, "magnetic_order": "none"}, "notes_on_the_results": {"notes": ["Within 1.5 eV of the Fermi level the density of states, per eV and atom and averaged over about 0.1 eV, is highest (0.46) at the upper end of that range. Within 1.5 eV of the Fermi level it is lowest (0.085) at +0.60 eV."]}, "run_times": {"this_property": ["Our DFT code, r²SCAN single point with density of states (9 atoms, 640 k-points, 3,528-point k-mesh for the density of states): 8 s on 16 vCPUs (AMD EPYC)."]}}